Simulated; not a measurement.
{"series": "Local modes of O_i–O_i(0) across hosts", "what_changes": "the host", "about": "These values are gathered from the members' own records, and the series may have further members that aren't given here. A pair of members is compared in the methods that have both. The methods disagree on it if two put it in opposite orders, each by more than any stated margin, and it's otherwise too close to tell if one is within that margin. Signs are counted likewise. A percentage is null where the mean size is within the margin. Agreement between methods doesn't show that they're right.", "quantities": [{"quantity": "the harmonic wavenumber of the highest local vibrational mode of the defect's light atoms and their neighbours, in cm⁻¹", "methods_and_checks": ["Plane-wave PAW DFT in VASP, by finite displacements, in cells of 64 to 224 sites. Each method relaxes the defect itself, on one fixed lattice. A mode counts as local only outside the host's phonon bands, so a defect with none may still vibrate faster than one whose mode lies in a gap between them. Another method's value is for the mode that is highest in r²SCAN, though it may not be that method's own highest. It's r²SCAN's value times their ratio, which may be from a smaller cell or fewer k-points. A small v is a vacancy. For modes of heavier atoms, r²SCAN passed a check against 45 measured lines in semiconductors, with none in an oxide. It found no mode for one. Its harmonic values of the rest were 2.0% off on average and 9% at worst, and its changes between defects in one host were 8% off, with the right sign in 269 of the 270 that were over 3%. HSE06 was about 2% off, and PBEsol and RPBE 3 to 4% too low."], "members": [{"member": "4H-SiC", "note": "In r²SCAN it lies 22% above the host's phonon bands. The light atom with the largest share is O (24%), which is nearest to C at 1.39 Å and Si at 1.74 Å.", "r²SCAN": 1166.0, "HSE06": 1212.0, "PBEsol": 1145.0, "RPBE": 1133.0}, {"member": "Hf₀.₅Zr₀.₅O₂ in hafnia's polar orthorhombic form, with Hf and Zr in alternate (001) planes", "note": "In r²SCAN it lies 20% above the host's phonon bands. The light atom with the largest share is O (41%), which is nearest to O at 1.45 Å and Zr at 2.10 Å. Its form may be metastable in r²SCAN.", "r²SCAN": 942.0, "HSE06": 1048.0, "PBEsol": 912.0, "RPBE": 896.0}, {"member": "SiGe, ordered as zinc blende (the real alloy is random)", "note": "In r²SCAN it lies 136% above the host's phonon bands. The light atom with the largest share is O (70%), which is nearest to Si at 1.61 Å and Ge at 1.81 Å.", "r²SCAN": 981.0, "HSE06": 993.0, "PBEsol": 930.0, "RPBE": 926.0}, {"member": "bixbyite In₂O₃", "note": "In r²SCAN it lies 47% above the host's phonon bands. The light atom with the largest share is O (47%), which is nearest to O at 1.49 Å and In at 2.09 Å.", "r²SCAN": 925.0, "HSE06": 1008.0, "PBEsol": 915.0, "RPBE": 891.0}, {"member": "bixbyite Y₂O₃", "note": "In r²SCAN it lies 52% above the host's phonon bands. The light atom with the largest share is O (40%), which is nearest to O at 1.47 Å and Y at 2.22 Å.", "r²SCAN": 943.0, "HSE06": 1026.0, "PBEsol": 929.0, "RPBE": 899.0}, {"member": "germanium", "note": "In r²SCAN it lies 172% above the host's phonon bands. The light atom with the largest share is O (54%), which is nearest to Ge at 1.77 Å and Ge at 1.80 Å.", "r²SCAN": 807.0, "HSE06": 830.0, "PBEsol": 754.0, "RPBE": 736.0}, {"member": "polar orthorhombic HfO₂", "note": "In r²SCAN it lies 19% above the host's phonon bands. The light atom with the largest share is O (41%), which is nearest to O at 1.46 Å and Hf at 2.09 Å.", "r²SCAN": 940.0, "HSE06": 1048.0, "PBEsol": 909.0, "RPBE": 895.0}, {"member": "silicon", "note": "In r²SCAN it lies 107% above the host's phonon bands. The light atom with the largest share is O (77%), which is nearest to Si at 1.62 Å and Si at 1.64 Å.", "r²SCAN": 1076.0, "HSE06": 1091.0, "PBEsol": 1010.0, "RPBE": 1013.0}, {"member": "α-Al₂O₃", "note": "In r²SCAN it lies 45% above the host's phonon bands. The light atom with the largest share is O (31%), which is nearest to O at 1.37 Å and Al at 1.75 Å. Its form may be metastable in r²SCAN.", "r²SCAN": 1268.0, "HSE06": 1362.0, "PBEsol": 1223.0}, {"member": "α-quartz SiO₂", "note": "In r²SCAN it lies 32% above the host's phonon bands. The light atom with the largest share is O (50%), which is nearest to O at 1.21 Å.", "r²SCAN": 1614.0, "HSE06": 1748.0, "PBEsol": 1551.0}, {"member": "β-Ga₂O₃", "note": "In r²SCAN it lies 21% above the host's phonon bands. The light atom with the largest share is O (42%), which is nearest to O at 1.47 Å and Ga at 1.90 Å.", "r²SCAN": 976.0, "HSE06": 1095.0, "PBEsol": 967.0, "RPBE": 923.0}, {"member": "β-Si₃N₄", "note": "In r²SCAN it lies 42% above the host's phonon bands. The light atom with the largest share is N (54%), which is nearest to N at 1.24 Å and Si at 1.72 Å.", "r²SCAN": 1596.0, "HSE06": 1695.0, "PBEsol": 1561.0, "RPBE": 1539.0}], "agreement": {"margin": 10.0, "all methods": {"on_each_member's_sign": {"agree": 12, "disagree": 0}, "on_each_pair's_order": {"agree": 53, "disagree": 6, "too_close_to_tell": 7}}, "HSE06 against r²SCAN": {"on_each_member's_sign": {"agree": 12, "disagree": 0}, "on_each_pair's_order": {"agree": 57, "disagree": 4, "too_close_to_tell": 5}, "mean_difference": 76.8, "mean_absolute_difference_as_percent_of_the_mean_size": 7.0, "mean_absolute_difference_in_changes_between_members_as_percent_of_their_mean_size": 17.3}, "PBEsol against r²SCAN": {"on_each_member's_sign": {"agree": 12, "disagree": 0}, "on_each_pair's_order": {"agree": 58, "disagree": 0, "too_close_to_tell": 8}, "mean_difference": -35.7, "mean_absolute_difference_as_percent_of_the_mean_size": 3.2, "mean_absolute_difference_in_changes_between_members_as_percent_of_their_mean_size": 8.4}, "RPBE against r²SCAN": {"on_each_member's_sign": {"agree": 10, "disagree": 0}, "on_each_pair's_order": {"agree": 38, "disagree": 0, "too_close_to_tell": 7}, "mean_difference": -50.1, "mean_absolute_difference_as_percent_of_the_mean_size": 4.8, "mean_absolute_difference_in_changes_between_members_as_percent_of_their_mean_size": 6.7}}}]}